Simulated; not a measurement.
{"series": "added HX (8.0 per nm², or 2/3 for each (1×1) cell of the unreconstructed face), on AlN(0001), with NH₂ on three in four of the top Al atoms and NH₃ on the rest", "what_changes": "the halogen X", "about": "These values are gathered from the members' own records, and the series may have further members that aren't given here. A pair of members is compared in the methods that have both. The methods disagree on it if two put it in opposite orders, each by more than any stated margin, and it's otherwise too close to tell if one is within that margin. Signs are counted likewise. A percentage is null where the mean size is within the margin. Agreement between methods doesn't show that they're right.", "quantities": [{"quantity": "the mean energy of HX(g) → HX(surface, split or whole), in eV", "methods_and_checks": ["r²SCAN+rVV10, on the lowest structures that a search on learned potentials and DFT's relaxations found. A mean or a change counts from the starting surface. RPBE, rev-vdW-DF2 and HSE06 are single points on the r²SCAN+rVV10 structures and lattice, and of those only rev-vdW-DF2 has dispersion. The cell keeps the untreated lattice, so a modified layer can be strained. Energies have no zero-point, thermal or spin–orbit terms, and none is a barrier. These values haven't been checked against measurements."], "members": [{"member": "F", "note": "Back bonds broken in the cell: 3. Added atoms that lie beneath a neighbour, other than H on N, O or a halogen: 0. Atoms other than H, N, O, S and halogens that lie over 1.2 Å from the starting places that they best match: 1 Al (up to 4.8 Å; 1 lifted by over 1.5 Å, and at most 3.1). Still whole: 0 of the 8 HF. New bonds to the starting surface's terminal groups aren't counted, though those can take part. Formed, and still on the surface: 6 NH₃.", "r²SCAN+rVV10": -1.93, "RPBE": -1.71, "rev-vdW-DF2": -1.81, "HSE06": -1.77}, {"member": "Cl", "note": "Back bonds broken in the cell: 9. Added atoms that lie beneath a neighbour, other than H on N, O or a halogen: 1. Atoms other than H, N, O, S and halogens that lie over 1.2 Å from the starting places that they best match: 3 Al (up to 4.5 Å; 3 lifted by over 1.5 Å, and at most 3.3). Still whole: 0 of the 8 HCl. New bonds to the starting surface's terminal groups aren't counted, though those can take part. Formed, and still on the surface: 1 NH₄⁺.", "r²SCAN+rVV10": -1.48, "RPBE": -0.99, "rev-vdW-DF2": -1.37, "HSE06": -1.26}], "agreement": {"margin": 0.03, "all methods": {"on_each_member's_sign": {"agree": 2, "disagree": 0}, "on_each_pair's_order": {"agree": 1, "disagree": 0}}, "RPBE against r²SCAN+rVV10": {"on_each_member's_sign": {"agree": 2, "disagree": 0}, "on_each_pair's_order": {"agree": 1, "disagree": 0}, "mean_difference": 0.355, "mean_absolute_difference_as_percent_of_the_mean_size": 20.8, "mean_absolute_difference_in_changes_between_members_as_percent_of_their_mean_size": 60.0}, "rev-vdW-DF2 against r²SCAN+rVV10": {"on_each_member's_sign": {"agree": 2, "disagree": 0}, "on_each_pair's_order": {"agree": 1, "disagree": 0}, "mean_difference": 0.115, "mean_absolute_difference_as_percent_of_the_mean_size": 6.7, "mean_absolute_difference_in_changes_between_members_as_percent_of_their_mean_size": 2.2}, "HSE06 against r²SCAN+rVV10": {"on_each_member's_sign": {"agree": 2, "disagree": 0}, "on_each_pair's_order": {"agree": 1, "disagree": 0}, "mean_difference": 0.19, "mean_absolute_difference_as_percent_of_the_mean_size": 11.1, "mean_absolute_difference_in_changes_between_members_as_percent_of_their_mean_size": 13.3}}}, {"quantity": "the rise of the vacuum level over the slab's inside, in eV", "methods_and_checks": ["r²SCAN+rVV10, on the lowest structures that a search on learned potentials and DFT's relaxations found. A mean or a change counts from the starting surface. RPBE, rev-vdW-DF2 and HSE06 are single points on the r²SCAN+rVV10 structures and lattice, and of those only rev-vdW-DF2 has dispersion. The cell keeps the untreated lattice, so a modified layer can be strained. Energies have no zero-point, thermal or spin–orbit terms, and none is a barrier. These values haven't been checked against measurements. A rebuilt layer's shift of levels depends on the structure that its search ended in, which all the methods share. In 76 such layers a second search moved it by a mean 22% (0.24 eV) in r²SCAN+rVV10, and by up to 2 eV, with a change of sign. It moved 78 plain overlayers' shifts by a mean 4%, and seven of those by 0.05 to 0.5 eV."], "members": [{"member": "F", "r²SCAN+rVV10": 0.69, "RPBE": 0.66, "rev-vdW-DF2": 0.66, "HSE06": 0.76}, {"member": "Cl", "r²SCAN+rVV10": 0.66, "RPBE": 0.69, "rev-vdW-DF2": 0.63, "HSE06": 0.71}], "agreement": {"margin": 0.03, "all methods": {"on_each_member's_sign": {"agree": 2, "disagree": 0}, "on_each_pair's_order": {"agree": 0, "disagree": 0, "too_close_to_tell": 1}}, "RPBE against r²SCAN+rVV10": {"on_each_member's_sign": {"agree": 2, "disagree": 0}, "on_each_pair's_order": {"agree": 0, "disagree": 0, "too_close_to_tell": 1}, "mean_difference": 0.0, "mean_absolute_difference_as_percent_of_the_mean_size": 4.4, "mean_absolute_difference_in_changes_between_members_as_percent_of_their_mean_size": null}, "rev-vdW-DF2 against r²SCAN+rVV10": {"on_each_member's_sign": {"agree": 2, "disagree": 0}, "on_each_pair's_order": {"agree": 0, "disagree": 0, "too_close_to_tell": 1}, "mean_difference": -0.03, "mean_absolute_difference_as_percent_of_the_mean_size": 4.4, "mean_absolute_difference_in_changes_between_members_as_percent_of_their_mean_size": null}, "HSE06 against r²SCAN+rVV10": {"on_each_member's_sign": {"agree": 2, "disagree": 0}, "on_each_pair's_order": {"agree": 0, "disagree": 0, "too_close_to_tell": 1}, "mean_difference": 0.06, "mean_absolute_difference_as_percent_of_the_mean_size": 8.9, "mean_absolute_difference_in_changes_between_members_as_percent_of_their_mean_size": null}}}, {"quantity": "the energy to take off AlX₃(g), in eV", "methods_and_checks": ["r²SCAN+rVV10. Each value is one local removal from the lowest structure that a search found, with ligands from within 5 Å. What stays behind was only relaxed, so a value is an upper bound, and can jump by several eV between members with the atom that was within reach and how well its hole heals. All the methods share those structures, so their agreement doesn't make such a jump a trend in etching. None has been checked against a measurement. RPBE, rev-vdW-DF2 and HSE06 are single points on the r²SCAN+rVV10 structures and lattice, and of those only rev-vdW-DF2 has dispersion. The cell keeps the untreated lattice, so a modified layer can be strained. Energies have no zero-point, thermal or spin–orbit terms, and none is a barrier."], "members": [{"member": "F", "note": "Bonds cut: 3 Al–N and 2 Al–F. It had 1 of its 3 ligands, and took 2 from other atoms. With the rest in its lowest known form it would be 6.32 eV in r²SCAN+rVV10.", "r²SCAN+rVV10": 8.21, "RPBE": 6.53, "rev-vdW-DF2": 7.59, "HSE06": 7.45}, {"member": "Cl", "note": "Bonds cut: 3 Al–N. It had 2 of its 3 ligands, and took 1 from other atoms.", "r²SCAN+rVV10": 3.77, "RPBE": 1.55, "rev-vdW-DF2": 3.42, "HSE06": 2.68}], "agreement": {"margin": 0.03, "all methods": {"on_each_member's_sign": {"agree": 2, "disagree": 0}, "on_each_pair's_order": {"agree": 1, "disagree": 0}}, "RPBE against r²SCAN+rVV10": {"on_each_member's_sign": {"agree": 2, "disagree": 0}, "on_each_pair's_order": {"agree": 1, "disagree": 0}, "mean_difference": -1.95, "mean_absolute_difference_as_percent_of_the_mean_size": 32.6, "mean_absolute_difference_in_changes_between_members_as_percent_of_their_mean_size": 12.2}, "rev-vdW-DF2 against r²SCAN+rVV10": {"on_each_member's_sign": {"agree": 2, "disagree": 0}, "on_each_pair's_order": {"agree": 1, "disagree": 0}, "mean_difference": -0.485, "mean_absolute_difference_as_percent_of_the_mean_size": 8.1, "mean_absolute_difference_in_changes_between_members_as_percent_of_their_mean_size": 6.1}, "HSE06 against r²SCAN+rVV10": {"on_each_member's_sign": {"agree": 2, "disagree": 0}, "on_each_pair's_order": {"agree": 1, "disagree": 0}, "mean_difference": -0.925, "mean_absolute_difference_as_percent_of_the_mean_size": 15.4, "mean_absolute_difference_in_changes_between_members_as_percent_of_their_mean_size": 7.4}}}, {"quantity": "the energy to take off NH₃(g), in eV", "methods_and_checks": ["r²SCAN+rVV10. Each value is one local removal from the lowest structure that a search found, with ligands from within 5 Å. What stays behind was only relaxed, so a value is an upper bound, and can jump by several eV between members with the atom that was within reach and how well its hole heals. All the methods share those structures, so their agreement doesn't make such a jump a trend in etching. None has been checked against a measurement. RPBE, rev-vdW-DF2 and HSE06 are single points on the r²SCAN+rVV10 structures and lattice, and of those only rev-vdW-DF2 has dispersion. The cell keeps the untreated lattice, so a modified layer can be strained. Energies have no zero-point, thermal or spin–orbit terms, and none is a barrier."], "members": [{"member": "F", "note": "Bonds cut: none. It had 3 of its 3 ligands already.", "r²SCAN+rVV10": 0.45, "RPBE": 0.09, "rev-vdW-DF2": 0.41, "HSE06": 0.24}, {"member": "Cl", "note": "Bonds cut: 1 Al–N. It had 3 of its 3 ligands already.", "r²SCAN+rVV10": 0.9, "RPBE": 0.21, "rev-vdW-DF2": 0.86, "HSE06": 0.57}], "agreement": {"margin": 0.03, "all methods": {"on_each_member's_sign": {"agree": 2, "disagree": 0}, "on_each_pair's_order": {"agree": 1, "disagree": 0}}, "RPBE against r²SCAN+rVV10": {"on_each_member's_sign": {"agree": 2, "disagree": 0}, "on_each_pair's_order": {"agree": 1, "disagree": 0}, "mean_difference": -0.525, "mean_absolute_difference_as_percent_of_the_mean_size": 77.8, "mean_absolute_difference_in_changes_between_members_as_percent_of_their_mean_size": 73.3}, "rev-vdW-DF2 against r²SCAN+rVV10": {"on_each_member's_sign": {"agree": 2, "disagree": 0}, "on_each_pair's_order": {"agree": 1, "disagree": 0}, "mean_difference": -0.04, "mean_absolute_difference_as_percent_of_the_mean_size": 5.9, "mean_absolute_difference_in_changes_between_members_as_percent_of_their_mean_size": 0.0}, "HSE06 against r²SCAN+rVV10": {"on_each_member's_sign": {"agree": 2, "disagree": 0}, "on_each_pair's_order": {"agree": 1, "disagree": 0}, "mean_difference": -0.27, "mean_absolute_difference_as_percent_of_the_mean_size": 40.0, "mean_absolute_difference_in_changes_between_members_as_percent_of_their_mean_size": 26.7}}}]}